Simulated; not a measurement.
{"formula": "Sr2Pd(OH)8", "space_group": "P2_1/c", "property": "orbital make-up of the electronic states", "method": {"name": "r²SCAN, with Löwdin's projections of the states", "program": "our DFT code", "known_error": "In our tests on 61 crystals, our DFT code and VASP agreed within 0.05 eV on a centre and 1 point on a share nine times in ten, but another choice of orbitals often changes a share by 10 to 60% of itself, and typically moves a centre by 0.1 eV, or by 0.3 for an early metal's d and 0.7 for a metal's p."}, "notes": ["Our DFT code projects the states on free atoms' orbitals, made orthogonal by Löwdin's method, and our own script averages over energy, so counts and shares are approximate.", "A shell's centre is the mean energy of the middle 80% of its filled states, over all its element's atoms, and its marks are the means around their 10% and 90% points. Its count includes its share of the bonds, so a formally empty shell has one too.", "What a shell has below the lowest energy that is counted, as in the 2s bands of N, O and F, is left out, so its count can be short.", "Energies are from the valence-band top, and states are counted down to −12 eV. A shell may have gaps between its marks, so its centre is a mean and needn't be a level. Weight in a distant band can pull a mark far out, and the centre too.", "The shares of the highest filled and the lowest empty state are means over any states that are degenerate with them. Those within 0.3 eV can differ, since a flatter band nearby can outweigh that state.", "The rest of the states lies in shells that aren't named, such as most elements' outer s, or in no orbital, as between the atoms. Most metals' empty p shells aren't projected on, so their neighbours' counts and shares take in part of that weight.", "The empty d shell of Sr is projected on for the shares, and not for the counts.", "The d shell of Sr is wide enough to take in part of the neighbours' states, so its weight in the filled states can be too high.", "The remaining notes are on the crystal's structure and ground state.", "In our tests on compounds of Rh, Ir, Pd, Pt or Au with oxygen or a halogen, the gap in r²SCAN was typically 30 to 50% narrower than HSE06's, which may itself be too wide."], "values": {"filled_shells": {"Pd 4d": {"electrons_per_atom": 7.9, "centre_eV": -3.21, "lower_mark_eV": -6.2, "upper_mark_eV": -0.3}, "O 2p": {"electrons_per_atom": 5.0, "centre_eV": -2.61, "lower_mark_eV": -5.9, "upper_mark_eV": -0.6}, "H 1s": {"electrons_per_atom": 0.3, "centre_eV": -5.4, "lower_mark_eV": -6.8, "upper_mark_eV": -2.9}}, "shares_within_0.3_eV_of_the_valence_band_top_percent": {"O 2p": 65, "Pd 4d": 31, "Sr 4d": 2, "the rest": 3}, "shares_within_0.3_eV_of_the_conduction_band_bottom_percent": {"O 2p": 46, "Pd 4d": 43, "Sr 4d": 3, "the rest": 8}, "shares_of_the_highest_filled_state_percent": {"O 2p": 61, "Pd 4d": 35, "Sr 4d": 2, "the rest": 2}, "shares_of_the_lowest_empty_state_percent": {"Pd 4d": 44, "O 2p": 42, "Sr 4d": 4, "H 1s": 1, "the rest": 9}}, "structure": {"cell": {"a": 5.955, "b": 10.986, "c": 5.97, "beta": 113.08}, "sites": [["Sr", "4e", 0.271, 0.1278, 0.6045], ["Pd", "2a", 0, 0, 0], ["O", "4e", 0.0163, 0.1683, 0.8756], ["O", "4e", 0.1187, 0.5616, 0.2506], ["O", "4e", 0.345, 0.0248, 0.2357], ["O", "4e", 0.4428, 0.7304, 0.4746], ["H", "4e", 0.1498, 0.6901, 0.7336], ["H", "4e", 0.2402, 0.6255, 0.3406], ["H", "4e", 0.3653, 0.7381, 0.0774], ["H", "4e", 0.4066, 0.0859, 0.1568]], "relaxed_in": "r²SCAN", "starting_structure": "a guess, made by putting other elements into another crystal's structure, and relaxing or resizing it with learned potentials"}, "ground_state": {"method": "r²SCAN", "program": "our DFT code", "energy_above_hull_meV_per_atom": 0, "magnetic_order": "none"}, "run_times": {"this_property": ["Our DFT code, r²SCAN single point with density of states, 2 runs (38 atoms, 75 k-points, 500-point k-mesh for the density of states): 48 to 81 s each on 16 vCPUs (Intel Xeon).", "Of these, the runs added for the analysis of the shells (methods run: r²SCAN) used 13 vCPU-minutes.", "Of these, the runs added for the analysis of the band edges (methods run: r²SCAN) used 22 vCPU-minutes.", "A calculation may also rest on runs that weren't added for it."]}}